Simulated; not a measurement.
{"material": "P6₃/mmc MoSe₂(0001) on P-4m2 AlInP₂(112) [zincblende (110)]", "family": "junctions of semiconductors and insulators", "design": {"substrate": "AlInP2", "film": "MoSe2", "fit": 1}, "method": "One abrupt interface between two stoichiometric slabs in vacuum, at 0 K, with the film strained to the substrate. Indices are on the axes of each space group's standard setting. Each crystal was relaxed beforehand in r²SCAN+rVV10 in VASP. The learned potential PET-MAD ranked its faces and endings, and with D3 chose the arrangement, and but for magnetic metals and some other magnets set the film's thinning and inner displacements and each slab's far face, which DFT holds as they are. r²SCAN+rVV10 in our DFT code (PAW, 480 eV, dipole correction) relaxed up to 6 Å on each side of the interface, and the same atoms of each slab alone, for up to three pairs of endings. The values are those of the pair with the highest work of separation less the cost of its two cuts, which is the potential's less what the bare slabs gain in DFT. Band edges are those of the unstrained bulk crystals in HSE06, plus any spin–orbit shift from r²SCAN in VASP, lined up by the atoms' potentials in each slab's middle, and followed to the interface along any field there.", "check_against_measurements": {"summary": "The valence offsets were compared with published measurements on 103 pairs, whatever face was measured, and the conduction offsets on 40, many of them derived from measured gaps. They were 0.91 and 0.93 eV off (root mean square). Half of the valence offsets were within 0.38 eV, but 19 missed by over 1 eV, and the worst by 3.9 eV. Sorted afterwards, those with a face that is said to be made neutral by a partly filled plane, or with a warning of a field, did no better than predicting no change, and those with a gap of over 6 eV were about 1.2 eV off. The work and the dipole are unchecked. About a fifth of the library was added after this comparison: most of its magnets, ordered alloys and semimetals, every crystal of over 24 atoms, and those with Pr, Nd or a noble gas.", "properties": {"valence offset": {"bar": "missed, with a mean error in a change of 0.92 eV, against a bar of 0.35 and 1.76 for predicting no change", "least_change_taken_as_resolved": "0.95 eV"}, "conduction offset": {"bar": "missed, with a mean error in a change of 0.70 eV, against a bar of 0.35 and 1.42 for predicting no change", "least_change_taken_as_resolved": "0.95 eV"}}}, "warnings": ["AlInP₂ is a small ordered cell, which stands for a crystal whose mixed atoms are usually disordered. Its gap and band edges may differ from a random one's by a few tenths of an eV.", "Nothing tests how far the two crystals would react in time, or whether this interface could be grown. Other faces, endings or oxygen contents can give very different values."], "substrate": {"formula": "AlInP2", "space_group": "P-4m2", "lattice_lengths_A": [4.0, 4.0, 5.688], "face": "(112)", "cells_in_the_ending": 1, "outer_planes_before_relaxing": "AlInP₂, AlInP₂ at 2.1 Å", "on_the_relaxed_bare_face": "each element's outermost atom lies at a depth of 0.0 Å for P, 0.7 Å for In and 0.8 Å for Al", "hse06_gap_eV": 2.19, "r2scan_rvv10_gap_without_spin_orbit_coupling_eV": 1.84, "spin_orbit_coupling_included": true, "bare_ionisation_energy_eV": 5.84, "bare_electron_affinity_eV": 3.65}, "film": {"formula": "MoSe2", "space_group": "P6_3/mmc", "lattice_lengths_A": [3.31, 3.31, 13.126], "face": "(0001)", "cells_in_the_ending": 1, "outer_planes_before_relaxing": "Se, Mo at 1.7 Å", "on_the_relaxed_bare_face": "each element's outermost atom lies at a depth of 0.0 Å for Se and 1.7 Å for Mo", "note": "The lattice lengths are the unstrained crystal's, and the bare levels the strained film's.", "hse06_gap_eV": 1.4, "r2scan_rvv10_gap_without_spin_orbit_coupling_eV": 1.0, "spin_orbit_coupling_included": true, "bare_ionisation_energy_eV": 5.3, "bare_electron_affinity_eV": 3.89}, "fit": "10 cells of MoSe₂(0001) on 2 of AlInP₂(112), with [1-100] along [1-10], in 90.7 Å² and 192 atoms; the film is strained by −1.3% and −3.1% in the plane and +1.5% along its normal", "values": {"valence_offset_eV": 0.48, "conduction_offset_eV": -0.31, "work_of_separation_J_per_m2": 0.27, "shortest_distance_across_A": 3.42, "interface_dipole_eV": -0.07, "alignment": "straddling (type I), with the lower conduction edge in MoSe₂ and the higher valence edge in MoSe₂"}, "standard_errors": {}, "definitions": {"valence_offset_eV": "The film's valence edge less the substrate's.", "conduction_offset_eV": "The film's conduction edge less the substrate's.", "work_of_separation_J_per_m2": "The energy to part the interface into two relaxed slabs, with the film still strained.", "shortest_distance_across_A": "The shortest distance between an atom of the substrate and one of the film.", "interface_dipole_eV": "How far joining raises the film's levels against the substrate's, from where a common vacuum level puts them."}, "search": ["the learned potential PET-MAD, with D3's dispersion, relaxed 32 placings, and has a work of separation of 0.31 J/m² for this one", "AlInP₂ ends, before relaxing and in one cell of its face, in AlInP₂, AlInP₂ at 2.1 Å", "MoSe₂ ends, before relaxing and in one cell of its face, in Se, Mo at 1.7 Å", "AlInP₂'s indices are on its ordered cell's axes, and its (112) is the (110) face of its parent zincblende"], "other_endings": [], "bonding": "shortest distance across 3.42 Å (Se–P, the film's atom first); contacts within 1.17 times their covalent radii and 0.7 Å of both atoms' shortest: none", "structure": {"cell_A": [[5.656, 0.0, 0.0], [0.0, 16.043, 0.0], [0.0, 0.0, 56.0]], "symbols": "P In Al P P In Al P P In Al P P In Al P P In Al P P In Al P P In Al P P In Al P P In Al P P In Al P P In Al P P In Al P P In Al P P In Al P P In Al P P In Al P P In Al P P In Al P Se Mo Se Se Mo Se Se Mo Se Se Mo Se Se Mo Se Se Mo Se Se Mo Se Se Mo Se Se Mo Se Se Mo Se Se Mo Se Se Mo Se Se Mo Se Se Mo Se Se Mo Se Se Mo Se Se Mo Se Se Mo Se Se Mo Se Se Mo Se Se Mo Se Se Mo Se Se Mo Se Se Mo Se Se Mo Se Se Mo Se Se Mo Se Se Mo Se Se Mo Se Se Mo Se Se Mo Se Se Mo Se Se Mo Se Se Mo Se Se Mo Se Se Mo Se Se Mo Se Se Mo Se Se Mo Se Se Mo Se", "substrate_atoms": 72, "positions_from_the_learned_potential_A": [[4.18, 5.84, 6.58], [5.26, 7.99, 7.26], [5.23, 3.91, 7.3], [3.98, 2.04, 6.74], [1.39, 3.85, 8.78], [2.83, 5.94, 8.75], [2.82, 1.95, 8.8], [1.42, 0.02, 8.97], [4.22, 1.86, 10.75], [5.63, 3.96, 10.9], [5.64, 7.96, 10.89], [4.2, 6.05, 10.92], [1.41, 7.88, 12.78], [2.83, 1.95, 12.87], [2.83, 5.96, 12.87], [1.41, 4.05, 12.96], [4.24, 5.88, 14.78], [5.66, 7.98, 14.87], [-0.0, 3.97, 14.87], [4.24, 2.05, 14.96], [1.41, 3.89, 16.79], [2.83, 5.98, 16.88], [2.83, 1.97, 16.88], [1.41, 0.06, 16.97], [4.22, 1.88, 18.81], [5.64, 3.97, 18.86], [5.65, 8.0, 18.87], [4.24, 6.08, 18.98], [1.44, 7.9, 20.78], [2.84, 1.96, 20.96], [2.84, 5.98, 20.93], [1.43, 4.07, 20.96], [4.01, 5.88, 22.98], [5.31, 15.98, 22.62], [5.28, 4.03, 22.44], [4.19, 2.11, 23.11], [4.18, 13.87, 6.58], [5.26, 16.01, 7.26], [5.23, 11.93, 7.3], [3.98, 10.06, 6.74], [1.39, 11.87, 8.78], [2.83, 13.96, 8.75], [2.82, 9.97, 8.8], [1.42, 8.04, 8.97], [4.22, 9.88, 10.75], [5.63, 11.98, 10.9], [5.64, 15.98, 10.89], [4.2, 14.07, 10.92], [1.41, 15.9, 12.78], [2.83, 9.97, 12.87], [2.83, 13.98, 12.87], [1.41, 12.07, 12.96], [4.24, 13.9, 14.78], [5.66, 16.0, 14.87], [-0.0, 11.99, 14.87], [4.24, 10.07, 14.96], [1.41, 11.91, 16.79], [2.83, 14.0, 16.88], [2.83, 9.99, 16.88], [1.41, 8.08, 16.97], [4.22, 9.9, 18.81], [5.64, 12.0, 18.86], [5.65, 16.01, 18.88], [4.23, 14.1, 18.98], [1.41, 15.92, 20.82], [2.84, 10.0, 20.96], [2.83, 14.01, 20.93], [1.42, 12.1, 20.96], [4.01, 13.88, 22.97], [5.32, 7.95, 22.54], [5.3, 12.03, 22.46], [4.2, 10.1, 23.11], [4.71, 7.81, 49.42], [5.66, 6.2, 47.74], [4.71, 7.8, 46.07], [5.64, 6.2, 42.77], [4.69, 7.8, 41.09], [5.63, 6.2, 39.41], [4.69, 7.8, 36.11], [5.64, 6.2, 34.43], [4.69, 7.8, 32.75], [5.63, 6.2, 29.46], [4.68, 7.8, 27.78], [5.64, 6.2, 26.11], [4.71, 11.01, 49.42], [5.66, 9.41, 47.74], [4.71, 11.01, 46.07], [5.64, 9.41, 42.77], [4.69, 11.01, 41.09], [5.63, 9.41, 39.41], [4.69, 11.01, 36.11], [5.64, 9.41, 34.43], [4.69, 11.01, 32.75], [5.63, 9.41, 29.46], [4.67, 11.01, 27.78], [5.64, 9.4, 26.12], [1.88, 9.41, 49.42], [2.83, 7.8, 47.74], [1.88, 9.41, 46.07], [2.81, 7.8, 42.77], [1.86, 9.41, 41.09], [2.81, 7.8, 39.41], [1.86, 9.41, 36.11], [2.81, 7.8, 34.43], [1.86, 9.41, 32.75], [2.81, 7.8, 29.46], [1.86, 9.41, 27.79], [2.8, 7.81, 26.1], [4.71, 14.22, 49.42], [5.66, 12.62, 47.74], [4.71, 14.22, 46.07], [5.64, 12.61, 42.77], [4.69, 14.22, 41.09], [5.63, 12.62, 39.41], [4.69, 14.22, 36.11], [5.64, 12.62, 34.43], [4.69, 14.22, 32.75], [5.61, 12.62, 29.47], [4.67, 14.22, 27.78], [5.62, 12.61, 26.1], [1.88, 12.62, 49.42], [2.83, 11.01, 47.74], [1.88, 12.62, 46.07], [2.81, 11.01, 42.77], [1.86, 12.61, 41.09], [2.81, 11.01, 39.41], [1.86, 12.62, 36.11], [2.81, 11.01, 34.43], [1.86, 12.62, 32.75], [2.8, 11.02, 29.47], [1.83, 12.62, 27.8], [2.78, 11.03, 26.12], [4.71, 1.39, 49.42], [5.66, 15.83, 47.74], [4.71, 1.39, 46.07], [5.64, 15.82, 42.77], [4.69, 1.38, 41.09], [5.63, 15.82, 39.41], [4.69, 1.39, 36.11], [5.64, 15.82, 34.43], [4.69, 1.39, 32.75], [5.6, 15.83, 29.47], [4.67, 1.39, 27.78], [5.62, 15.83, 26.1], [1.88, 15.83, 49.42], [2.83, 14.22, 47.74], [1.88, 15.83, 46.07], [2.81, 14.22, 42.77], [1.86, 15.82, 41.09], [2.81, 14.22, 39.41], [1.86, 15.82, 36.11], [2.81, 14.22, 34.43], [1.86, 15.82, 32.75], [2.79, 14.22, 29.47], [1.83, 15.83, 27.81], [2.77, 14.23, 26.14], [4.71, 4.6, 49.42], [5.66, 2.99, 47.74], [4.71, 4.6, 46.07], [5.64, 2.99, 42.77], [4.69, 4.59, 41.09], [5.63, 2.99, 39.41], [4.69, 4.59, 36.11], [5.64, 2.99, 34.43], [4.69, 4.59, 32.75], [5.62, 2.99, 29.46], [4.68, 4.6, 27.79], [5.64, 3.0, 26.12], [1.88, 2.99, 49.42], [2.83, 1.39, 47.74], [1.88, 2.99, 46.07], [2.81, 1.38, 42.77], [1.86, 2.99, 41.09], [2.81, 1.38, 39.41], [1.86, 2.99, 36.11], [2.81, 1.38, 34.43], [1.86, 2.99, 32.75], [2.8, 1.39, 29.47], [1.85, 2.99, 27.8], [2.78, 1.37, 26.13], [1.88, 6.2, 49.42], [2.83, 4.6, 47.74], [1.88, 6.2, 46.07], [2.81, 4.59, 42.77], [1.86, 6.2, 41.09], [2.81, 4.59, 39.41], [1.86, 6.2, 36.11], [2.81, 4.59, 34.43], [1.86, 6.2, 32.75], [2.8, 4.6, 29.47], [1.86, 6.2, 27.79], [2.8, 4.58, 26.11]], "relaxed_positions_A": [[4.18, 5.84, 6.58], [5.26, 7.99, 7.26], [5.23, 3.91, 7.3], [3.98, 2.04, 6.74], [1.39, 3.85, 8.78], [2.83, 5.94, 8.75], [2.82, 1.95, 8.8], [1.42, 0.02, 8.97], [4.22, 1.86, 10.75], [5.63, 3.96, 10.9], [5.64, 7.96, 10.89], [4.2, 6.05, 10.92], [1.41, 7.88, 12.78], [2.83, 1.95, 12.87], [2.83, 5.96, 12.87], [1.41, 4.05, 12.96], [4.24, 5.88, 14.78], [5.66, 7.98, 14.87], [0.0, 3.97, 14.87], [4.24, 2.05, 14.96], [1.41, 3.89, 16.79], [2.83, 5.98, 16.88], [2.83, 1.97, 16.88], [1.41, 0.06, 16.97], [4.21, 1.88, 18.81], [5.64, 3.96, 18.86], [5.65, 8.0, 18.86], [4.24, 6.08, 18.98], [1.43, 7.9, 20.78], [2.84, 1.96, 20.98], [2.84, 5.99, 20.92], [1.43, 4.08, 20.96], [3.99, 5.88, 22.98], [5.3, 15.98, 22.6], [5.27, 4.03, 22.42], [4.19, 2.11, 23.12], [4.18, 13.87, 6.58], [5.26, 16.01, 7.26], [5.23, 11.93, 7.3], [3.98, 10.06, 6.74], [1.39, 11.87, 8.78], [2.83, 13.96, 8.75], [2.82, 9.97, 8.8], [1.42, 8.04, 8.97], [4.22, 9.88, 10.75], [5.63, 11.98, 10.9], [5.64, 15.98, 10.89], [4.2, 14.07, 10.92], [1.41, 15.9, 12.78], [2.83, 9.97, 12.87], [2.83, 13.98, 12.87], [1.41, 12.07, 12.96], [4.24, 13.9, 14.78], [5.66, 16.0, 14.87], [0.0, 11.99, 14.87], [4.24, 10.07, 14.96], [1.41, 11.91, 16.79], [2.83, 14.0, 16.88], [2.83, 9.99, 16.88], [1.41, 8.08, 16.97], [4.21, 9.9, 18.81], [5.64, 11.99, 18.86], [5.65, 16.02, 18.87], [4.23, 14.1, 18.98], [1.41, 15.92, 20.81], [2.85, 10.0, 20.98], [2.83, 14.02, 20.92], [1.43, 12.1, 20.96], [3.99, 13.88, 22.97], [5.31, 7.95, 22.54], [5.28, 12.04, 22.44], [4.2, 10.1, 23.13], [4.7, 7.81, 49.42], [5.64, 6.2, 47.74], [4.7, 7.81, 46.07], [5.62, 6.2, 42.77], [4.67, 7.8, 41.09], [5.62, 6.2, 39.4], [4.68, 7.8, 36.11], [5.63, 6.2, 34.43], [4.68, 7.8, 32.74], [5.63, 6.2, 29.49], [4.68, 7.8, 27.81], [5.65, 6.2, 26.14], [4.7, 11.02, 49.42], [5.64, 9.41, 47.74], [4.7, 11.01, 46.07], [5.62, 9.41, 42.77], [4.67, 11.01, 41.09], [5.62, 9.41, 39.4], [4.68, 11.01, 36.11], [5.63, 9.41, 34.43], [4.68, 11.01, 32.74], [5.63, 9.41, 29.49], [4.67, 11.01, 27.81], [5.65, 9.4, 26.15], [1.87, 9.41, 49.42], [2.82, 7.81, 47.74], [1.87, 9.41, 46.07], [2.8, 7.8, 42.77], [1.85, 9.41, 41.09], [2.8, 7.8, 39.4], [1.85, 9.41, 36.11], [2.8, 7.8, 34.43], [1.85, 9.41, 32.74], [2.81, 7.8, 29.5], [1.86, 9.41, 27.83], [2.8, 7.81, 26.13], [4.7, 14.22, 49.42], [5.64, 12.62, 47.74], [4.7, 14.22, 46.07], [5.62, 12.61, 42.77], [4.67, 14.22, 41.09], [5.62, 12.62, 39.4], [4.68, 14.22, 36.11], [5.63, 12.62, 34.43], [4.68, 14.22, 32.74], [5.61, 12.62, 29.49], [4.66, 14.22, 27.8], [5.63, 12.61, 26.13], [1.87, 12.62, 49.42], [2.82, 11.01, 47.74], [1.87, 12.62, 46.07], [2.8, 11.01, 42.77], [1.85, 12.62, 41.09], [2.8, 11.01, 39.4], [1.85, 12.62, 36.11], [2.8, 11.01, 34.43], [1.85, 12.62, 32.74], [2.8, 11.01, 29.51], [1.85, 12.62, 27.83], [2.78, 11.02, 26.14], [4.7, 1.39, 49.42], [5.64, 15.83, 47.74], [4.7, 1.39, 46.07], [5.62, 15.82, 42.77], [4.67, 1.38, 41.09], [5.62, 15.82, 39.4], [4.68, 1.39, 36.11], [5.63, 15.82, 34.43], [4.68, 1.39, 32.74], [5.61, 15.83, 29.49], [4.66, 1.39, 27.8], [5.63, 15.83, 26.13], [1.87, 15.83, 49.42], [2.82, 14.22, 47.74], [1.87, 15.83, 46.07], [2.8, 14.22, 42.77], [1.85, 15.82, 41.09], [2.8, 14.22, 39.4], [1.85, 15.83, 36.11], [2.8, 14.22, 34.43], [1.85, 15.82, 32.74], [2.8, 14.22, 29.51], [1.84, 15.83, 27.84], [2.77, 14.23, 26.15], [4.7, 4.6, 49.42], [5.64, 2.99, 47.74], [4.7, 4.6, 46.07], [5.62, 2.99, 42.77], [4.67, 4.59, 41.09], [5.62, 2.99, 39.4], [4.68, 4.6, 36.11], [5.63, 2.99, 34.43], [4.68, 4.59, 32.74], [5.62, 2.99, 29.49], [4.68, 4.6, 27.81], [5.64, 3.0, 26.14], [1.87, 2.99, 49.42], [2.82, 1.39, 47.74], [1.87, 2.99, 46.07], [2.8, 1.38, 42.77], [1.85, 2.99, 41.09], [2.8, 1.39, 39.4], [1.85, 2.99, 36.11], [2.8, 1.39, 34.43], [1.85, 2.99, 32.74], [2.8, 1.39, 29.51], [1.85, 2.99, 27.83], [2.78, 1.38, 26.14], [1.87, 6.2, 49.42], [2.82, 4.6, 47.74], [1.87, 6.2, 46.07], [2.8, 4.59, 42.77], [1.85, 6.2, 41.09], [2.8, 4.59, 39.4], [1.85, 6.2, 36.11], [2.8, 4.59, 34.43], [1.85, 6.2, 32.74], [2.81, 4.6, 29.5], [1.86, 6.2, 27.82], [2.79, 4.59, 26.13]], "largest_force_eV_per_A": 0.063}, "run_times": ["structure search with the learned potential PET-MAD and D3 (192 atoms): 250 s on 16 vCPUs (AMD EPYC).", "r²SCAN+rVV10 potentials and edges of a bulk crystal in our DFT code, 2 runs (4 to 6 atoms): 5 s each on 16 vCPUs (AMD EPYC).", "HSE06 band edges of a bulk crystal in our DFT code, 2 runs (4 to 6 atoms): 7 to 9 s each on 16 vCPUs (AMD EPYC).", "r²SCAN+rVV10 relaxation of a slab in our DFT code, 3 runs (72 to 192 atoms): 58 to 1,060 s each on 16 vCPUs (AMD EPYC, Intel Xeon).", "r²SCAN+rVV10 single point of a slab in our DFT code, 3 runs (72 to 192 atoms): 24 to 819 s each on 16 vCPUs (AMD EPYC, Intel Xeon)."]}